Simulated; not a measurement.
{"formula": "In(NH3)F3", "space_group": "Aem2", "property": "Bader charges", "method": {"name": "r²SCAN+rVV10, with Bader's analysis of the density", "program": "our DFT code", "known_error": "In our tests on over 100 crystals, our DFT code's and VASP's mean charges of an element differed by 0.01 e in the median, and by about 0.3 e at most, in perchlorates, where our DFT code's match a calculation with all the electrons."}, "notes": ["A Bader charge is not an oxidation state: in a salt it's usually smaller, and in an alloy it also counts how the atoms share the space.", "Our own script averages the atoms' charges, and gives any maximum of the density on a bond between two like atoms of a non-metal or metalloid to those atoms.", "The remaining notes are on the crystal's structure and ground state.", "The gap in r²SCAN+rVV10 is typically 20 to 30% too narrow, by our tests."], "structure": {"cell": {"a": 5.917, "b": 5.908, "c": 9.71}, "sites": [["In", "4c", 0.2504, 0.25, 0], ["N", "4c", 0.2161, 0.25, 0.222], ["H", "4c", 0.0478, 0.25, 0.2477], ["H", "8d", 0.2878, 0.109, 0.2641], ["F", "4a", 0, 0, 0.4836], ["F", "4b", 0.5, 0, -0.0026], ["F", "4c", 0.2626, 0.25, 0.7899]], "relaxed_in": "r²SCAN+rVV10", "starting_structure": "a guess, made by putting other elements into another crystal's structure, and relaxing or resizing it with learned potentials"}, "values": {"mean_charges_e": {"In": 2.15, "N": -1.21, "H": 0.47, "F": -0.78}, "mean_basin_volumes_Å3": {"In": 11.3, "N": 15.5, "H": 3.0, "F": 16.3}}, "ground_state": {"method": "r²SCAN+rVV10", "program": "our DFT code", "energy_above_hull_meV_per_atom": 0, "magnetic_order": "none"}, "run_times": {"this_property": ["Our DFT code, r²SCAN+rVV10 single point with Bader charges (16 atoms, 240 k-points): 69 s on 4 vCPUs (Intel Xeon)."]}}